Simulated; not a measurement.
{"film": "amorphous In–Ga–Zn oxide (In:Ga:Zn = 1:1:4)", "defect": "an added O₂ molecule", "series": "O₂ molecules in amorphous In–Ga–Zn oxide (In:Ga:Zn = 1:1:4), from site to site", "method": "Plane-wave PAW DFT in our DFT code, at the one k-point (¼, ¼, ¼) and at the film's own fixed lattice. r²SCAN found the structures, with the middle of a smooth cutoff at 330 eV in the searches and then at 540 eV. HSE06, DD-PBE0 and HISS are single points at those structures, at 510 eV. DD-PBE0 has 1/ε∞ = 0.272 of exact exchange, by the film's calculated ε∞, and HISS is a double range-separated hybrid. An even number of electrons was relaxed without spin, and then tested for a lower magnetic state in r²SCAN, but not in the hybrids. \"HSE06, relaxed\" is no single point, but has each structure converged again in HSE06. At each charge DFT relaxed starting structures about the site. Where a first round of those gave a form of the wanted sort, with an even number of electrons, a learned potential proposed more. The lowest form of that sort was taken, which needn't be the lowest in the cell. Where hops were searched, it then settled, step by step, into any lower minimum that it reaches with its charge kept, either over less than 0.2 eV or, if that minimum is no hop away, by a way no higher than its lowest hop. The film wasn't annealed about it. The two added O stay bonded: as a molecule at 0, a superoxide at −1 and a peroxide at −2. Unlike other even forms, the molecule was relaxed with spin, as a triplet, and has to keep at least 1.4 of its spin of 2 on its own atoms. Two separate added O may lie lower, and so may the charge −4, as two oxide ions. The first starts lay within about 3.5 Å of the chosen O, and were followed wherever they relaxed to. No dispersion correction was added, which would lower a molecule's energy in the film. Its turning and rattling are treated as harmonic vibrations, which is crude in a wide void. A hop moves the defect by over 1.5 Å, or changes which anions are bonded to each other. It keeps its charge all the way, and in r²SCAN has a barrier back of at least 0.15 eV. Ways on which the charge leaves for a band weren't aimed at, and don't count. A hop may only cross the void that it's in, and leaving that can take several times as much, so the lowest doesn't show how mobile it is. It starts beside its cell's widest void, so the barriers to leaving that are probably higher than those between narrower places. Only the triplet's moves to other voids were aimed at, and at most sites only to those in which the molecule has at least 1.6 of its spin. That shuts out narrow voids, and any where it shares its spin with the film's O. A way counts if it keeps 1.4 at every minimum, though it may have less at a saddle. Splitting, or bonding to the film's O as a singlet, may be easier. A hop's barrier is r²SCAN's highest saddle over the start, with no zero-point energy or correction for images. Where it has several, those within 0.1 eV of that one were tested too, and some lower ones, as where its prefactor is large. Its rate adds the waiting time over any of them that lengthens the wait by a quarter or more in some method. An untested one may still be the slowest. A rate is along that one way, and counts no time in any minimum but the start. A hop's end may fall further. A single hop may be undone, so these aren't the activation energies of diffusion. Climbing-image nudged elastic bands (NEBs) ran towards the likeliest neighbouring minima. A saddle was sought at each hump, and any that converged was relaxed down both sides, until saddles, or NEBs with no hump, joined the two ends, or a few rounds had run. The lowest hops found are given, with each sort of end in turn. Rates are from harmonic transition-state theory with quantum modes and no thermal expansion, times Skodje and Truhlar's tunnelling factor for a parabolic barrier. A prefactor is one saddle's rate divided by exp(−barrier/kT), so it includes the zero-point energy, which the barrier leaves out. Every method's rate has r²SCAN's prefactor, in which any other mode within 15 cm⁻¹ of zero counts as 15. The modes are the whole cell's, at the lower cutoff. Structures and charges are r²SCAN's. A way that was still unjoined after a few rounds of NEBs was dropped, unless those put it under every joined hop, in which case more were run. In, Ga and Zn count as bonded to O, F or N within 2.65, 2.35 and 2.5 Å, and to Cl within 0.35 more. Two anions are bonded within 2.1 Å, or 2.3 with Cl. A metal's count of O leaves out an added O₂. Its bond to O is broken or made if it passes that length by 0.15 Å on both sides.", "film's_making": "The film is modelled by 6 cubic, periodic and stoichiometric cells of 156 atoms, with no surface and no hydrogen of their own. A learned potential cooled each from a melt, at 10 K/ps from 1,900 to 700 K, at no pressure. 2 more of this film's cells were dropped for beginning to crystallise. r²SCAN relaxed the cells to zero pressure, though a cube keeps a shear stress of about 1 GPa, and aged them: it put a vacancy (neutral, and +2) or a proton at each O, or a hydride beside each metal atom, relaxed, undid that and relaxed again, and kept any form that was over 0.04 eV lower with no O–O or metal–metal bond. A wider search can still find lower ones. A sputtered or ALD film isn't made so, and its structure may differ.", "known_errors": "At 14 sites of seven such defects in two compositions, r²SCAN's search was repeated with about twice the starts and paths. Two, of F and Cl in an O's place, found lower starts and hadn't ended. Of the others' 14 lowest barriers, eight stayed within 0.05 eV, and six fell, by 3 to 23%, so a lower hop is often missed. Converged again in cells four times as large, in r²SCAN at the lower cutoff, 13 barriers moved by 0.06 eV (root mean square; 4% of their mean), and one of them by about 20%. Another, which moves 26 atoms, didn't converge there. At the same structures, 94 r²SCAN barriers, none of them O₂'s, differed in VASP by 0.05 eV (root mean square; 4% of their mean), and the oxide ion's by 9%. Against the RPA at the same structures, 131 barriers of F, Cl, N₂ and the oxide ion differed by 8% in r²SCAN, 4% in HSE06, 5% in DD-PBE0 and 14% in HISS (root mean squares, over their mean of 1.3 eV). These defects' prefactors weren't tested, and nor was the harmonic approximation.", "lab_check": "We know of no measured barrier or rate that is surely this defect's, so these values are unchecked.", "cell": {"atoms": "In12 Ga12 Zn48 O84", "side_Å": 12.55, "film's_density_g/cm³": 5.7}, "site": "cell 5, site 94, an O that was chosen beside its cell's widest void", "charges": [{"charge": "0", "start": {"it_is": "a triplet O₂ molecule", "bonds": ["O–O at 1.213 Å"], "its_anions": [{"atom": "O", "its_metals_(and_how_many_O_each_has)": "none", "Bader_charge_e": -0.03, "spin": 0.95}, {"atom": "O", "its_metals_(and_how_many_O_each_has)": "none", "Bader_charge_e": -0.1, "spin": 0.89}]}, "other_charges'_lowest_forms,_with_electrons_at_the_conduction_edge": {"−1": {"away_Å": 0.6, "over_this_start,_with_that_move_but_no_barrier_eV": {"r²SCAN": -0.54, "HSE06": -0.79, "DD-PBE0": -1.18, "HISS": -1.26, "HSE06, relaxed": -0.82}}, "−2": {"away_Å": 0.7, "over_this_start,_with_that_move_but_no_barrier_eV": {"r²SCAN": -0.62, "HSE06": -1.07, "DD-PBE0": -1.84, "HISS": -1.88, "HSE06, relaxed": -1.12}}}, "search": "12 relaxations at neighbouring places, 3 NEBs and 3 saddles, some of which may be the same", "hops": [{"hop": "O₂ moves to another place", "its_move_Å": 4.8, "saddles_on_the_way": 1, "film's_change": {"furthest_move": "O by 4.92 Å", "move_over_0.5_Å": "3 O", "bonds_broken": "1 Zn–O"}, "saddle": {"its_unstable_mode_moves_most": "O", "bonds": ["O–O at 1.222 Å"], "its_anions": [{"atom": "O", "its_metals_(and_how_many_O_each_has)": "Zn at 2.49 Å (4 O)", "Bader_charge_e": -0.09, "spin": 0.87}, {"atom": "O", "its_metals_(and_how_many_O_each_has)": "none", "Bader_charge_e": -0.09, "spin": 0.89}], "moving_O's_metals": "Zn at 2.49 Å (4 O)", "atoms_within_3.5_Å_of_the_moving_O_xyz": "O 0.00 0.00 0.00; O 0.96 -0.03 0.75; Zn -0.57 1.74 1.68; O 1.74 -1.73 -0.60; O 0.31 2.53 0.21; O -1.72 -1.87 -0.68; Zn 0.02 -2.30 -1.33; O -2.49 0.88 0.74; O -0.58 0.29 2.88; Zn 2.06 2.12 -0.27; In -3.25 -0.49 -0.81; Ga 3.14 -0.77 -1.20", "imaginary_wavenumber_cm⁻¹": 84}, "end": {"it_is": "a triplet O₂ molecule", "bonds": ["O–O at 1.224 Å"], "its_anions": [{"atom": "O", "its_metals_(and_how_many_O_each_has)": "none", "Bader_charge_e": -0.15, "spin": 0.8}, {"atom": "O", "its_metals_(and_how_many_O_each_has)": "Zn at 2.49 Å (3 O)", "Bader_charge_e": -0.08, "spin": 0.87}]}, "end_over_the_start_eV": {"r²SCAN": 1.27, "HSE06": 1.45, "DD-PBE0": 1.45, "HISS": 1.44, "HSE06, relaxed": 1.4}, "barrier_eV": {"r²SCAN": 2.21, "HSE06": 2.29, "DD-PBE0": 2.28, "HISS": 2.24, "HSE06, relaxed": 2.29}, "barrier's_range_across_methods": {"eV": 0.08, "percent_of_their_mean": 4}, "zero-point_change_eV": 0.05, "rates": {"100 °C": {"prefactor_THz": 0.11, "log10_of_the_rate_per_second": {"r²SCAN": -18.8, "HSE06": -19.9, "DD-PBE0": -19.7, "HISS": -19.2, "HSE06, relaxed": -19.9}, "range_in_decades": 1.1}, "250 °C": {"prefactor_THz": 0.14, "log10_of_the_rate_per_second": {"r²SCAN": -10.2, "HSE06": -11.0, "DD-PBE0": -10.8, "HISS": -10.4, "HSE06, relaxed": -11.0}, "range_in_decades": 0.8}, "400 °C": {"prefactor_THz": 0.15, "log10_of_the_rate_per_second": {"r²SCAN": -5.4, "HSE06": -6.0, "DD-PBE0": -5.9, "HISS": -5.6, "HSE06, relaxed": -6.0}, "range_in_decades": 0.6}}}], "notes": ["r²SCAN's search found a way at about 1.63 eV on which its charge or spin doesn't stay in place, and which isn't counted.", "In r²SCAN, HSE06, DD-PBE0, HISS and relaxed HSE06, another charge's lowest form lies under the top of every hop that was found, so it may sooner change its charge in a film that has free electrons. Doing so in place may take more."]}], "note_on_the_runs": "A run of rough relaxations has up to four, with the time of all and the steps of the longest.", "run_times": ["rough r²SCAN relaxations of a search, in our DFT code, 3 runs (158 atoms): 1,057 to 2,830 s each on 8 vCPUs (AMD EPYC, Intel Xeon).", "rough r²SCAN bands, with their saddles and descents, in our DFT code, 3 runs (158 atoms): 3,086 to 4,268 s each on 8 vCPUs (Intel Xeon).", "r²SCAN saddle search and single point, in our DFT code (158 atoms): 1,599 s on 16 vCPUs (Intel Xeon).", "single points in HSE06, DD-PBE0, HISS, with the search for lower states, in our DFT code, 2 runs (158 atoms): 245 to 357 s each on one H100.", "HSE06 saddle search and single point, in our DFT code (158 atoms): 119 s on one H100.", "r²SCAN relaxation and single point, in our DFT code (158 atoms): 1,344 s on 16 vCPUs (Intel Xeon).", "HSE06 relaxation and single point, in our DFT code (158 atoms): 90 s on one H100.", "the whole cell's rough r²SCAN force constants, by finite differences, in our DFT code, 2 runs (158 atoms): 272 to 281 s each on one H100."]}